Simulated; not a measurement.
{"formula": "Pd2O2F3", "space_group": "C2/c", "property": "phonon spectrum", "method": {"name": "harmonic phonons by finite displacements in r²SCAN", "program": "The DFT code for the forces and phonopy 4.13 for the interpolation, with our own scripts for the force constants and sums", "known_error": "In our tests on crystals that r²SCAN makes magnetic metals, the highest optical frequency at Γ, without any longitudinal shift, was typically 4% from the measured one and at worst 19% (12 crystals), but it gave a stable ferromagnet (hcp Co) a large imaginary mode in two programs."}, "notes": ["The force constants are from frozen waves at 6 distinct wavevectors, on a superlattice that is at least 9 Å across.", "The electrons are smeared by 0.15 eV, which weakens any anomaly that comes from the Fermi surface.", "On a superlattice under 10 Å across the displacements may be off by 5% or more, since it has few of the long waves on which they rest.", "The sums over the modes are given whether or not the crystal survives to each temperature, and leave out anharmonicity, thermal expansion, the electrons' part and the spins' part.", "The k-points can move a metal's low modes far: in our tests a denser mesh raised one by half in one metal, and made a large imaginary one real in another.", "The spectrum is that of this magnetic state, and weak moments that the real metal lacks could hide an instability.", "An instability that the Fermi surface causes between the calculated wavevectors could be missed, as could a weak one to a uniform strain.", "The Debye temperature is that of a Debye spectrum with the same mean frequency, and can lie far from the usual one, which rests on the sound waves.", "The dispersion's lines are in the reciprocal axes of the conventional cell, and run from Γ up to the wave that doubles the primitive cell. A point with * is interpolated, which is least sure for the lowest branches, and can make a real mode imaginary. On a superlattice under 10 Å across, a low mode with * can be off by half or more, as one was in our test of HfVGe.", "Wavevectors q are in the reciprocal axes of the conventional cell.", "The remaining notes are on the crystal's structure and ground state.", "Without a U, r²SCAN can turn an insulating oxide or halide with moments into a metal.", "r²SCAN can give a metal moments that are too large, or that the real one lacks, and can choose the wrong order."], "caution": "Some of these results are doubtful; see the notes after them.", "structure": {"cell": {"a": 12.602, "b": 4.668, "c": 5.512, "beta": 101.16}, "sites": [["Pd", "8f", 0.1501, 0.2411, 0.2915], ["O", "8f", 0.1996, 0.1055, 0.6381], ["F", "4e", 0, 0.0677, 0.25], ["F", "8f", 0.0978, 0.4124, 0.9526]], "relaxed_in": "r²SCAN", "starting_structure": "a guess, made by putting other elements into another crystal's structure, and relaxing or resizing it with learned potentials"}, "values": {"has_imaginary_modes": false, "highest_frequency_cm-1": 634, "optical_frequencies_at_gamma_cm-1": [137, 153, 162, 165, 180, 183, 192, 196, 201, 214, 224, 235, 235, 248, 258, 303, 313, 328, 357, 363, 366, 368, 371, 373, 401, 415, 434, 437, 440, 446, 456, 535, 543, 571, 582, 584, 610, 630, 634], "frequencies_at_zone_boundary_cm-1": {"q = (1, 0, 0)": [47, 57, 88, 114, 118, 142, 151, 190, 196, 204, 207, 209, 213, 220, 226, 232, 246, 251, 305, 322, 345, 351, 356, 359, 366, 372, 379, 382, 409, 431, 433, 433, 452, 460, 536, 542, 579, 582, 588, 611, 633, 634], "q = (0, 0, 1/2)": [79, 79, 112, 112, 134, 134, 172, 172, 180, 180, 189, 189, 199, 199, 228, 228, 247, 247, 321, 321, 354, 354, 358, 358, 376, 376, 384, 384, 418, 418, 431, 431, 455, 455, 530, 530, 573, 573, 590, 590, 620, 620], "q = (1/2, 1/2, 0)": [93, 109, 120, 120, 141, 147, 149, 151, 165, 174, 188, 196, 202, 205, 221, 238, 240, 247, 325, 333, 335, 338, 359, 359, 363, 371, 381, 395, 421, 431, 433, 437, 450, 455, 531, 532, 573, 574, 587, 589, 618, 621], "q = (1/2, 1/2, 1/2)": [99, 109, 114, 125, 136, 144, 152, 164, 171, 184, 192, 194, 209, 212, 223, 228, 231, 240, 316, 322, 334, 334, 343, 347, 381, 390, 400, 402, 415, 433, 434, 437, 452, 454, 534, 543, 576, 585, 597, 598, 628, 631], "q = (1, 0, 1/2)": [109, 109, 117, 117, 138, 138, 154, 154, 169, 169, 185, 185, 210, 210, 218, 218, 246, 246, 330, 330, 345, 345, 354, 354, 371, 371, 386, 386, 415, 415, 436, 436, 453, 453, 534, 534, 576, 576, 589, 589, 621, 621]}, "dispersion_cm-1": {"(ζ, 0, 0)": {"ζ = 0": [0, 0, 0, 137, 153, 162, 165, 180, 183, 192, 196, 201, 214, 224, 235, 235, 248, 258, 303, 313, 328, 357, 363, 366, 368, 371, 373, 401, 415, 434, 437, 440, 446, 456, 535, 543, 571, 582, 584, 610, 630, 634], "ζ = 1/2*": [27, 35, 74, 113, 133, 156, 157, 184, 191, 196, 202, 212, 216, 223, 225, 240, 241, 255, 303, 318, 336, 356, 361, 361, 365, 373, 377, 386, 423, 428, 434, 437, 448, 458, 538, 539, 578, 582, 583, 610, 632, 634], "ζ = 1": [47, 57, 88, 114, 118, 142, 151, 190, 196, 204, 207, 209, 213, 220, 226, 232, 246, 251, 305, 322, 345, 351, 356, 359, 366, 372, 379, 382, 409, 431, 433, 433, 452, 460, 536, 542, 579, 582, 588, 611, 633, 634]}, "(0, ζ, 0)": {"ζ = 0": [0, 0, 0, 137, 153, 162, 165, 180, 183, 192, 196, 201, 214, 224, 235, 235, 248, 258, 303, 313, 328, 357, 363, 366, 368, 371, 373, 401, 415, 434, 437, 440, 446, 456, 535, 543, 571, 582, 584, 610, 630, 634], "ζ = 1/2*": [87, 116, 119, 123, 135, 145, 151, 155, 162, 181, 184, 187, 199, 217, 218, 237, 240, 247, 327, 332, 335, 340, 359, 359, 363, 373, 381, 395, 416, 433, 433, 436, 450, 455, 532, 534, 573, 573, 588, 589, 619, 620], "ζ = 1": [47, 57, 88, 114, 118, 142, 151, 190, 196, 204, 207, 209, 213, 220, 226, 232, 246, 251, 305, 322, 345, 351, 356, 359, 366, 372, 379, 382, 409, 431, 433, 433, 452, 460, 536, 542, 579, 582, 588, 611, 633, 634]}, "(0, 0, ζ)": {"ζ = 0": [0, 0, 0, 137, 153, 162, 165, 180, 183, 192, 196, 201, 214, 224, 235, 235, 248, 258, 303, 313, 328, 357, 363, 366, 368, 371, 373, 401, 415, 434, 437, 440, 446, 456, 535, 543, 571, 582, 584, 610, 630, 634], "ζ = 1/4*": [37, 54, 71, 126, 147, 157, 162, 171, 184, 190, 195, 196, 204, 212, 224, 241, 250, 252, 305, 333, 333, 350, 358, 367, 371, 371, 380, 395, 416, 427, 429, 439, 452, 453, 532, 537, 574, 579, 581, 603, 624, 628], "ζ = 1/2": [79, 79, 112, 112, 134, 134, 172, 172, 180, 180, 189, 189, 199, 199, 228, 228, 247, 247, 321, 321, 354, 354, 358, 358, 376, 376, 384, 384, 418, 418, 431, 431, 455, 455, 530, 530, 573, 573, 590, 590, 620, 620]}}, "density_of_states": {"bin_width_cm-1": 40, "percent_of_modes": [0, 2, 5, 9, 11, 12, 3, 2, 12, 10, 9, 6, 0, 5, 9, 6]}, "mean_frequency_cm-1": 332, "mean_frequency_by_element_cm-1": {"Pd": 236, "O": 468, "F": 305}, "debye_temperature_of_the_mean_frequency_K": 637, "widest_gap_cm-1": 65, "branch_groups": [{"branches": 18, "range_cm-1": [0, 258], "kinetic_energy_percent": {"Pd": 47, "F": 46}}, {"branches": 16, "range_cm-1": [299, 465], "kinetic_energy_percent": {"F": 60, "O": 23, "Pd": 17}}, {"branches": 2, "range_cm-1": [530, 543], "kinetic_energy_percent": {"O": 89}}, {"branches": 4, "range_cm-1": [571, 611], "kinetic_energy_percent": {"O": 84, "Pd": 12}}, {"branches": 2, "range_cm-1": [618, 634], "kinetic_energy_percent": {"O": 94}}], "zero_point_energy_meV_per_atom": 61.7, "vibrational_free_energy_meV_per_atom": {"50 K": 62, "100 K": 60, "200 K": 51, "298 K": 35, "600 K": -53, "1000 K": -226}, "vibrational_entropy_J_per_K_mol_atoms": {"50 K": 1.1, "100 K": 4.4, "200 K": 12.6, "298 K": 19.8, "600 K": 35.1, "1000 K": 47.3}, "isochoric_heat_capacity_J_per_K_mol_atoms": {"50 K": 2.5, "100 K": 7.9, "200 K": 15.8, "298 K": 19.8, "600 K": 23.4, "1000 K": 24.4}, "isochoric_specific_heat_at_298_K_J_per_g_K": 0.458, "mean_on_site_force_constant_N_per_m": {"Pd": 468, "O": 228, "F": 120}, "rms_displacement_along_one_axis_at_298_K_Å": {"Pd": 0.07, "O": 0.085, "F": 0.1}, "rms_displacement_along_one_axis_at_0_K_Å": {"Pd": 0.031, "O": 0.053, "F": 0.06}, "rms_displacement_by_axis_at_298_K_Å": {"Pd": {"a": 0.07, "b": 0.071, "c": 0.068}, "O": {"a": 0.085, "b": 0.088, "c": 0.085}, "F": {"a": 0.103, "b": 0.098, "c": 0.102}}}, "ground_state": {"method": "r²SCAN", "program": "dft", "energy_above_hull_meV_per_atom": 0, "magnetic_order": "antiferromagnetic"}, "notes_on_the_results": {"notes": ["The zone's boundary is listed only where a wave doubles the cell. The softest mode there has 75% of its kinetic energy on Pd, 13% on O and 12% on F, and moves the atoms mostly along c.", "It's calculated as a metal, without LO–TO splitting, so if the real crystal has a gap, the top of each band of modes may be too low.", "The forces are those of its calculated antiferromagnetic order at 0 K."]}, "run_times": {"this_property": ["r²SCAN single point, 98 runs (spin-polarised): from 28 s (28 atoms, 144 k-points) to 2.1 min (56 atoms, 72 k-points) on 16 vCPUs, summing to 2.0 h.", "phonopy, phonon spectrum and thermal properties from given force constants (14 atoms): 3 s on 4 vCPUs (AMD EPYC).", "phonopy, phonon density of states from given force constants (14 atoms): 2 s on 4 vCPUs (AMD EPYC).", "phonopy, phonon dispersion from given force constants (14 atoms): 2 s on 4 vCPUs (AMD EPYC).", "Together these used 32 vCPU-hours."]}}